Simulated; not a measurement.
{"series": "Adsorption of HCl on bixbyite In₂O₃(111)", "what_changes": "how the surface is ended", "about": "These values are gathered from the members' own records, and the series may have further members that aren't given here. A pair of members is compared in the methods that have both. The methods disagree on it if two put it in opposite orders, each by more than any stated margin, and it's otherwise too close to tell if one is within that margin. Signs are counted likewise. A percentage is null where the mean size is within the margin. Agreement between methods doesn't show that they're right.", "quantities": [{"quantity": "adsorption energy, in eV", "methods_and_checks": ["Plane-wave PAW DFT, with one adsorbate in a periodic slab's cell. A learned potential proposed the poses, r²SCAN+rVV10 relaxed the best, and the other functionals took its lowest structure, which they relaxed again on metals and left as it was elsewhere, so another form may be lower in them. Each value is for the lowest structure found in which the adsorbate stays whole, counted from the clean slab and the free adsorbate, and is negative for binding. A member that reacted in every start, or in effect in its lowest structure, is missing. Reactions weren't searched for and no barrier was calculated, so a member with no remark on a lower product may be only metastable too. Members can also differ in their cell, as each one's coverage shows, and unlike surfaces in their slab's thickness and in how fully they're ended."], "members": [{"member": "bare bixbyite In₂O₃(111)", "note": "0.6 per nm²; no bond to the surface; the search also met a lower product of a reaction, at -2.81 eV in r²SCAN+rVV10; its class is unchecked against measurements", "r²SCAN+rVV10": -0.4, "rev-vdW-DF2": -0.31, "RPBE-D3": -0.29, "HSE06-D3": -0.37, "ωB97M-V": -0.4}, {"member": "fluorinated bixbyite In₂O₃(111), with 3.4 bridging F per nm²", "note": "0.6 per nm²; Cl partly bonded to the surface's In at 3.08 Å; the search also met a lower product of a reaction, at -1.78 eV in r²SCAN+rVV10; its class is unchecked against measurements", "r²SCAN+rVV10": -0.25, "rev-vdW-DF2": -0.17, "RPBE-D3": -0.1, "HSE06-D3": -0.22, "ωB97M-V": -0.23}, {"member": "fluorinated bixbyite In₂O₃(111), with 10.1 F per nm²", "note": "0.6 per nm²; hydrogen-bonded; the search also met a lower product of a reaction, at -1.17 eV in r²SCAN+rVV10; its class is unchecked against measurements", "r²SCAN+rVV10": -0.47, "rev-vdW-DF2": -0.37, "RPBE-D3": -0.32, "HSE06-D3": -0.41, "ωB97M-V": -0.44}, {"member": "hydroxylated bixbyite In₂O₃(111), with 3.4 bridging OH per nm²", "note": "0.6 per nm²; no bond to the surface; the search also met a lower product of a reaction, at -2.00 eV in r²SCAN+rVV10; its class is unchecked against measurements", "r²SCAN+rVV10": -0.26, "rev-vdW-DF2": -0.22, "RPBE-D3": -0.24, "HSE06-D3": -0.27, "ωB97M-V": -0.25}], "agreement": {"margin": 0.05, "all methods": {"on_each_member's_sign": {"agree": 4, "disagree": 0}, "on_each_pair's_order": {"agree": 3, "disagree": 0, "too_close_to_tell": 3}}, "rev-vdW-DF2 against r²SCAN+rVV10": {"on_each_member's_sign": {"agree": 4, "disagree": 0}, "on_each_pair's_order": {"agree": 5, "disagree": 0, "too_close_to_tell": 1}, "mean_difference": 0.0775, "mean_absolute_difference_as_percent_of_the_mean_size": 22.5, "mean_absolute_difference_in_changes_between_members_as_percent_of_their_mean_size": 23.7}, "RPBE-D3 against r²SCAN+rVV10": {"on_each_member's_sign": {"agree": 4, "disagree": 0}, "on_each_pair's_order": {"agree": 3, "disagree": 0, "too_close_to_tell": 3}, "mean_difference": 0.108, "mean_absolute_difference_as_percent_of_the_mean_size": 31.2, "mean_absolute_difference_in_changes_between_members_as_percent_of_their_mean_size": 53.7}, "HSE06-D3 against r²SCAN+rVV10": {"on_each_member's_sign": {"agree": 4, "disagree": 0}, "on_each_pair's_order": {"agree": 4, "disagree": 0, "too_close_to_tell": 2}, "mean_difference": 0.0275, "mean_absolute_difference_as_percent_of_the_mean_size": 9.4, "mean_absolute_difference_in_changes_between_members_as_percent_of_their_mean_size": 26.3}, "ωB97M-V against r²SCAN+rVV10": {"on_each_member's_sign": {"agree": 4, "disagree": 0}, "on_each_pair's_order": {"agree": 4, "disagree": 0, "too_close_to_tell": 2}, "mean_difference": 0.015, "mean_absolute_difference_as_percent_of_the_mean_size": 4.3, "mean_absolute_difference_in_changes_between_members_as_percent_of_their_mean_size": 12.5}}}]}